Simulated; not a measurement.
{"formula": "Na4TaN3", "space_group": "Ibca", "property": "Bader charges", "method": {"name": "r²SCAN, with Bader's analysis of the density", "program": "our DFT code", "known_error": "In our tests on over 100 crystals, our DFT code's and VASP's mean charges of an element differed by 0.01 e in the median, and by about 0.3 e at most, in perchlorates, where our DFT code's match a calculation with all the electrons."}, "notes": ["A Bader charge is not an oxidation state: in a salt it's usually smaller, and in an alloy it also counts how the atoms share the space.", "Our own script averages the atoms' charges, and gives any maximum of the density on a bond between two like atoms of a non-metal or metalloid to those atoms.", "The values leave out spin–orbit coupling.", "The remaining notes are on the crystal's structure and ground state.", "The gap in r²SCAN is typically 20 to 30% too narrow, by our tests."], "values": {"mean_charges_e": {"Na": 0.81, "Ta": 2.34, "N": -1.86}, "mean_basin_volumes_Å3": {"Na": 9.2, "Ta": 13.4, "N": 22.3}}, "structure": {"cell": {"a": 5.573, "b": 10.954, "c": 15.357}, "sites": [["Na", "8c", 0.1396, 0, 0.25], ["Na", "8e", 0, 0.25, 0.2183], ["Na", "16f", 0.0242, 0.0527, 0.0806], ["Ta", "8e", 0, 0.25, 0.4219], ["N", "8d", 0.25, 0.3262, 0], ["N", "16f", 0.1356, 0.1278, 0.8465]], "relaxed_in": "r²SCAN", "starting_structure": "a guess, made by putting other elements into another crystal's structure, and relaxing or resizing it with learned potentials"}, "ground_state": {"method": "r²SCAN", "program": "our DFT code", "energy_above_hull_meV_per_atom": 0, "magnetic_order": "none"}, "run_times": {"this_property": ["Our DFT code, r²SCAN single point with Bader charges (32 atoms, 96 k-points): 14 s on 16 vCPUs (Intel Xeon)."]}}